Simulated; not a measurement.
{"series": "Pairs of O on a site of C with a defect on a site of C in diamond, at the charge -1", "what_changes": "the partner", "about": "These values are gathered from the members' own records, and the series may have further members that aren't given here. A pair of members is compared in the methods that have both. The methods disagree on it if two put it in opposite orders, each by more than any stated margin, and it's otherwise too close to tell if one is within that margin. Signs are counted likewise. A percentage is null where the mean size is within the margin. Agreement between methods doesn't show that they're right.", "quantities": [{"quantity": "the relaxation volume with the Fermi level tied to the valence band's edge, in Å³", "methods_and_checks": ["Plane-wave PAW DFT, from supercells' stresses, with each method on its own lattice. Against measurements, and as a share of their mean size, HSE06 missed the volumes of 12 dopants in Si, Ge, GaAs and diamond by 20% on average, the pressure shifts of 16 levels in Si, Ge, GaAs and InP by 19%, and the traceless dipoles of 6 defects in Si and diamond by 26%, with every clear sign right. Most of those levels' shifts are largely the band's own. No other host was checked, and so no oxide or nitride."], "members": [{"member": "Al on a site of C", "HSE06": 11.2, "DD-r²SCAN": 11.3, "r²SCAN": 11.5}, {"member": "B on a site of C", "HSE06": 5.5, "DD-r²SCAN": 5.6, "r²SCAN": 5.6}, {"member": "Be on a site of C", "HSE06": 5.5, "DD-r²SCAN": 5.6, "r²SCAN": 5.7}, {"member": "Ge on a site of C", "HSE06": 13.9, "DD-r²SCAN": 14.0, "r²SCAN": 14.3}, {"member": "Mg on a site of C", "HSE06": 12.2, "DD-r²SCAN": 12.3, "r²SCAN": 12.5}, {"member": "N on a site of C", "HSE06": 4.3, "DD-r²SCAN": 4.4, "r²SCAN": 4.5}, {"member": "Sn on a site of C", "note": "At the charge -1 the O has left its site for the middle of a C–C bond, and the other guest has moved towards the emptied site, so the pair's name fits poorly.", "HSE06": 19.2, "DD-r²SCAN": 19.4, "r²SCAN": 19.7}, {"member": "a vacancy of C", "HSE06": 2.3, "DD-r²SCAN": 2.3, "r²SCAN": 2.3}], "agreement": {"margin": 0.7, "all methods": {"on_each_member's_sign": {"agree": 8, "disagree": 0}, "on_each_pair's_order": {"agree": 27, "disagree": 0, "too_close_to_tell": 1}}, "DD-r²SCAN against HSE06": {"on_each_member's_sign": {"agree": 8, "disagree": 0}, "on_each_pair's_order": {"agree": 27, "disagree": 0, "too_close_to_tell": 1}, "mean_difference": 0.1, "mean_absolute_difference_as_percent_of_the_mean_size": 1.1, "mean_absolute_difference_in_changes_between_members_as_percent_of_their_mean_size": 0.7}, "r²SCAN against HSE06": {"on_each_member's_sign": {"agree": 8, "disagree": 0}, "on_each_pair's_order": {"agree": 27, "disagree": 0, "too_close_to_tell": 1}, "mean_difference": 0.25, "mean_absolute_difference_as_percent_of_the_mean_size": 2.7, "mean_absolute_difference_in_changes_between_members_as_percent_of_their_mean_size": 2.8}}}]}